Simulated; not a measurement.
{"property": "cleavage with guests", "host": "GaN", "host_structure": "wurtzite", "plane": "(1 0 -1 0)", "guest": "H between sites", "coverage": "1.51 per nm², which is 1 in 4 of the plane's own cells", "series": ["The cleavage of wurtzite GaN on (1 0 -1 0), with guests between sites, 1 in 4 cells", "The cleavage of wurtzite GaN on (1 0 -1 0), with H between sites"], "definition": "The guests lie in an ordered sheet at the cut. The work of separation is the energy to part the crystal at a cut, per unit area, and so is the sum of the two new faces' energies. The rigid one moves the two sides apart with no atom relaxed, and the traction is its slope with the opening. The relaxed work's change for each guest is the guest's energy on the new face less that in the crystal, which is the segregation energy in Rice and Wang's theory of embrittlement. A negative one weakens the crystal. The number of guests is fixed, as in a fast fracture, and every cell is neutral. The relaxed work takes them from their lowest form in the crystal to their lowest on a face, and the rigid one parts the crystal as it has relaxed around them. The rigid values are those of one cut. The cut one layer further along, or one that leaves the guests on the other half, can be weaker. Other defects of the same atoms in the crystal, such as a guest on a host atom's site, with that atom pushed out, weren't searched, and may be lower. The z axis is the plane's normal, so a slab's upper face is (1 0 -1 0).", "method": "r²SCAN in VASP 6.6.1 (a patched build), on 64 sites that are 11.0 Å thick, in a cell of 8.22 × 8.22 Å at 78°, with about 12.5 Å of vacuum once they're apart. The learned potential PET-MAD ranked the plane's cuts, of which r²SCAN's lowest was taken, and searched the clean faces for a reconstruction in this cell. It then relaxed the guest from a grid over the faces and from just under them, and from the crystal's empty spheres and bonds near the cut, in 232 relaxations. r²SCAN relaxed the lowest forms, and every value and structure here is DFT's. In the crystal the plane's lattice and the cell's lean were held, and its height relaxed on the coarser mesh, so the traction at no opening isn't quite zero. Moments were tried with the guest in the crystal and on a face. Proposed forms in which a layer peels off were left out, since in a metastable crystal they begin another phase. So were clean faces on which the search's heat or hard shakes had put an atom on another element's site, or sunk one metal below another, which takes diffusion. The slab's middle, with 16 of its atoms, was held as in the crystal. The rest was relaxed on 8 k-points, and the energy is on 15 k-points, with Gaussian smearing of 0.1 eV and, where its faces differ, a dipole correction. A relaxation had that only if the slab has a gap and its two vacuum levels differ by over 1 eV. The closed cell has the same points in the plane, and its cut was opened by lengthening its third vector, with fewer points along that as it opens. All values are from plane waves to 600 eV and the PAW datasets Ga_h, N_GW_new and H_GW. Stresses were corrected for the basis's Pulay stress. Moments, parallel on each face, were tried on the atoms that lose bonds, in the rigid cut and in any low slab with a gap under 0.6 eV. A magnetic state is given if it's over 4 meV lower, so where moments are just setting in, a traction can be too high by a few per cent of the peak. PBEsol and r²SCAN+rVV10 repeated the key energies, and the traction at r²SCAN's peak, as single points on its structures, strained to their own lattices, but for r²SCAN+rVV10, which is on r²SCAN's. HSE06 repeated the relaxed work on the unstrained structures and 4 k-points, with r²SCAN's change to the finer mesh added. The other functionals had the starting moments of r²SCAN's magnetic states, and tried no others. Bader's charges are from critic2. Neighbours are listed out to 2.38 Å, or to 1.22 times the nearest one's distance if that is more, and gaps are those on the k-mesh. There is no spin–orbit coupling, zero-point motion or temperature.", "known_errors": "Values of this sort haven't been checked against measurements. In a few tests, a finer k-mesh, a thicker slab or single points in a second code, our DFT code, moved a guest's change in the relaxed work by about 0.01 eV, or under 1% of its cell's work. A harder search of 9 random cases moved none by over 0.01 eV. Those forms are included, but a face, or a guest on a site, may have a lower one too. The changes in the rigid work and the traction depend far more on the guest's form, and on how it lies to the cut: with N in AlN, two equally low forms give the first as 0.0 and −1.0 eV. ", "doubts": ["Some of these results are doubtful; see the notes after them."], "change_in_the_relaxed_work_eV_per_guest": {"r2SCAN": -3.58, "PBEsol": -3.22, "r2SCAN+rVV10": -3.62, "HSE06": -3.77}, "agreement_on_that_change": "The methods agree on the sign. They span 0.55 eV, or 16% of their mean size.", "change_in_the_relaxed_work_percent": {"r2SCAN": -23.3, "PBEsol": -22.0, "r2SCAN+rVV10": -21.2, "HSE06": -25.4}, "change_in_the_rigid_work_eV_per_guest": {"r2SCAN": -3.3, "PBEsol": -3.09, "r2SCAN+rVV10": -3.34}, "change_in_the_peak_traction_percent": {"r2SCAN": -13.5, "PBEsol": -13.8, "r2SCAN+rVV10": -13.1}, "agreement_on_the_traction's_change": "The methods agree on the sign. They span 0.7 percentage points, or 5% of their mean size.", "relaxed_work_of_separation_J_per_m2": {"with_guests": {"r2SCAN": 2.85, "PBEsol": 2.77, "r2SCAN+rVV10": 3.25, "HSE06": 2.67}, "clean": {"r2SCAN": 3.71, "PBEsol": 3.55, "r2SCAN+rVV10": 4.13, "HSE06": 3.58}}, "peak_traction_GPa": {"with_guests": {"r2SCAN": 32.3, "PBEsol": 31.1, "r2SCAN+rVV10": 33.5}, "clean": {"r2SCAN": 37.4, "PBEsol": 36.0, "r2SCAN+rVV10": 38.6}}, "cut": {"bonds_broken_in_the_cell": "8 Ga–N of 1.95 Å", "outermost_atoms": "4 Ga + 4 N on both faces", "gap_between_its_atomic_planes_ang": 1.84}, "perfect_crystal_r2SCAN": {"space_group": "P6_3mc (186)", "conventional_cell_to_which_the_indices_refer": {"a_ang": 3.187, "c_ang": 5.192, "gamma": 120.0}, "gap_eV": 2.31, "atoms": [{"element": "Ga", "neighbours_ang": "4 N at 1.950", "bader_charge_e": 1.63}, {"element": "N", "neighbours_ang": "4 Ga at 1.950", "bader_charge_e": -1.63}]}, "guest_in_the_crystal_r2SCAN": {"distance_from_the_cut's_middle_ang": 0.42, "neighbours_ang": "1 N at 1.057, 1 Ga at 1.776, 3 Ga at 2.320", "bader_charge_e": 0.23, "moment_muB": 0.02, "expansion_along_the_normal_ang": 0.12, "gap_eV": 0.0, "starts_on_the_coarser_mesh": [{"start": "one of the search's", "energy_eV": 0.21, "distance_from_the_cut's_middle_ang": 0.34, "neighbours_ang": "1 N at 1.036, 1 Ga at 2.046, 1 Ga at 2.057, 1 Ga at 2.120, 2 N at 2.284"}, {"start": "one of the search's", "energy_eV": 0.06, "distance_from_the_cut's_middle_ang": 1.89, "neighbours_ang": "1 N at 1.015, 1 Ga at 1.885"}, {"start": "one of the search's", "energy_eV": 0.14, "distance_from_the_cut's_middle_ang": 0.37, "neighbours_ang": "1 N at 1.037, 1 Ga at 1.789, 3 Ga at 2.346"}, {"start": "a trial of moments on every atom", "ended": "as the one given"}, {"start": "the largest empty sphere, with a moment", "energy_eV": 0.01, "distance_from_the_cut's_middle_ang": 0.0, "neighbours_ang": "3 Ga at 2.016, 3 N at 2.179, 3 N at 2.399", "moment_muB": 0.31}, {"start": "a shake of the best", "energy_eV": 0.0}], "structure": {"cell_ang": [[6.375, -5.192, 0.0], [6.375, 5.192, 0.0], [0.0, 0.0, 11.161]], "atoms_ang": ["Ga -0.019 0.115 1.017", "N -0.019 -1.778 1.417", "Ga 1.638 -2.591 1.975", "N 1.571 -4.542 1.870", "Ga 1.581 0.006 3.739", "N 1.614 -1.951 3.801", "Ga 3.204 -2.599 4.682", "N 3.169 -4.553 4.671", "Ga 3.165 -0.014 6.514", "N 3.205 -1.966 6.509", "Ga 4.771 -2.622 7.455", "N 4.767 -4.575 7.456", "Ga 4.734 -0.064 9.275", "N 4.753 -2.010 9.307", "Ga 6.356 -2.606 10.248", "N 6.356 -4.586 10.279", "Ga 3.165 0.014 0.938", "N 3.151 -1.947 0.929", "Ga 4.756 -2.553 1.875", "N 4.731 -4.499 1.899", "Ga 4.765 0.010 3.734", "N 4.771 -1.942 3.726", "Ga 6.356 -2.596 4.660", "N 6.356 -4.556 4.667", "Ga 6.356 -0.016 6.513", "N 6.356 -1.973 6.516", "Ga 7.941 -2.622 7.455", "N 7.946 -4.575 7.456", "Ga 7.978 -0.064 9.275", "N 7.959 -2.010 9.307", "Ga 9.564 -2.623 10.238", "N 9.547 -4.581 10.239", "Ga 6.356 0.031 0.904", "N 6.356 -1.940 0.930", "Ga 7.956 -2.553 1.875", "N 7.982 -4.499 1.899", "Ga 7.948 0.010 3.734", "N 7.941 -1.942 3.726", "Ga 9.509 -2.599 4.682", "N 9.543 -4.553 4.671", "Ga 9.547 -0.014 6.514", "N 9.507 -1.966 6.509", "Ga 11.105 -2.616 7.382", "N 11.132 -4.574 7.439", "Ga 11.145 -0.020 9.312", "N 11.093 -1.976 9.212", "Ga 12.731 -2.737 9.913", "N 12.731 -4.663 10.161", "Ga 9.548 0.014 0.938", "N 9.562 -1.947 0.929", "Ga 11.074 -2.591 1.975", "N 11.141 -4.542 1.870", "Ga 11.131 0.006 3.739", "N 11.098 -1.951 3.801", "Ga 12.731 -2.591 4.665", "N 12.731 -4.550 4.665", "Ga 12.731 -0.015 6.518", "N 12.731 -1.974 6.509", "Ga 14.357 -2.616 7.382", "N 14.330 -4.574 7.439", "Ga 14.317 -0.020 9.312", "N 14.369 -1.976 9.212", "Ga 15.898 -2.623 10.238", "N 15.915 -4.581 10.239", "H 12.731 -2.134 0.422"]}}, "guest_on_a_face_r2SCAN": {"face": "upper", "height_over_the_host's_outermost_atom_ang": 0.78, "neighbours_ang": "1 N at 1.020", "bader_charge_e": 0.4, "moment_muB": 0.0, "slab_gap_eV": 0.63, "ionisation_energy_of_the_highest_filled_level_which_may_be_a_surface_state_eV": {"upper_face": 4.45, "lower_face": 4.6}, "moment_muB_per_cell": 1.0, "starts_on_the_coarser_mesh": [{"start": "one of the search's", "energy_eV": 0.33, "face": "upper", "height_over_the_host's_outermost_atom_ang": 0.82, "neighbours_ang": "1 N at 1.020"}, {"start": "a trial of moments", "ended": "as the one given"}, {"start": "a shake of the best", "energy_eV": 0.0}], "structure": {"cell_ang": [[6.375, -5.192, 0.0], [6.375, 5.192, 0.0], [0.0, 0.0, 21.7]], "atoms_ang": ["Ga 0.000 -0.177 6.522", "N 0.000 -1.973 6.278", "Ga 1.594 -2.592 7.077", "N 1.594 -4.544 7.154", "Ga 1.594 -0.028 9.055", "N 1.593 -1.973 9.019", "Ga 3.187 -2.597 9.930", "N 3.187 -4.552 9.930", "Ga 3.187 -0.001 11.771", "N 3.187 -1.956 11.771", "Ga 4.798 -2.601 12.677", "N 4.792 -4.557 12.685", "Ga 4.776 -0.004 14.627", "N 4.793 -1.951 14.544", "Ga 6.375 -2.538 15.594", "N 6.375 -4.536 15.408", "Ga 3.187 -0.177 6.523", "N 3.187 -1.972 6.279", "Ga 4.781 -2.592 7.076", "N 4.781 -4.544 7.152", "Ga 4.781 -0.030 9.057", "N 4.781 -1.974 9.019", "Ga 6.375 -2.597 9.930", "N 6.375 -4.552 9.930", "Ga 6.375 -0.001 11.771", "N 6.375 -1.956 11.771", "Ga 7.952 -2.601 12.677", "N 7.958 -4.557 12.685", "Ga 7.974 -0.004 14.627", "N 7.956 -1.951 14.544", "Ga 9.548 -2.746 15.179", "N 9.559 -4.548 15.428", "Ga 6.375 -0.176 6.525", "N 6.375 -1.972 6.278", "Ga 7.968 -2.592 7.076", "N 7.968 -4.544 7.152", "Ga 7.968 -0.030 9.057", "N 7.969 -1.974 9.019", "Ga 9.562 -2.597 9.930", "N 9.562 -4.552 9.930", "Ga 9.562 -0.001 11.771", "N 9.562 -1.956 11.771", "Ga 11.150 -2.624 12.641", "N 11.152 -4.566 12.682", "Ga 11.117 0.025 14.565", "N 11.155 -1.927 14.549", "Ga 12.749 -2.769 15.145", "N 12.749 -4.555 15.401", "Ga 9.562 -0.177 6.523", "N 9.562 -1.972 6.279", "Ga 11.156 -2.592 7.077", "N 11.155 -4.544 7.154", "Ga 11.156 -0.028 9.055", "N 11.156 -1.973 9.019", "Ga 12.749 -2.597 9.930", "N 12.749 -4.552 9.930", "Ga 12.749 -0.001 11.771", "N 12.749 -1.956 11.771", "Ga 14.349 -2.624 12.641", "N 14.347 -4.566 12.682", "Ga 14.382 0.025 14.565", "N 14.344 -1.927 14.549", "Ga 15.951 -2.746 15.179", "N 15.940 -4.548 15.428", "H 6.375 5.511 16.370"]}}, "clean_slab_r2SCAN": {"slab_gap_eV": 1.92, "ionisation_energy_of_the_highest_filled_level_which_may_be_a_surface_state_eV": 5.81, "largest_move_from_the_crystal's_sites_ang": 0.32}, "rigid_opening_with_guests_r2SCAN": {"columns": ["opening_ang", "energy_J_per_m2", "traction_GPa", "gap_eV", "largest_moment_muB"], "rows": ["0 | 0.0 | 0.22 | 0.0 | 0.15", "0.25 | 0.431 | 28.3 | 0.0 | 0.14", "0.45 | 1.047 | 32.3 | 0.0 | 0.13", "0.65 | 1.681 | 30.2 | 0.0 | 0.11", "0.9 | 2.361 | 24.1 | 0.0 | 0.08", "1.4 | 3.227 | 11.7 | 0.0 | 0.09", "2.2 | 3.749 | 3.45 | 0.0 | 0.16", "apart | 3.98 | – | 0.0 | 0.17"]}, "rigid_opening_clean_r2SCAN": {"columns": ["opening_ang", "energy_J_per_m2", "traction_GPa", "gap_eV"], "rows": ["0 | 0.0 | 0.19 | 2.31", "0.25 | 0.491 | 32.5 | 2.12", "0.45 | 1.204 | 37.4 | 1.92", "0.65 | 1.931 | 35.0 | 1.71", "0.9 | 2.73 | 28.5 | 1.45", "1.4 | 3.792 | 15.0 | 1.02", "2.2 | 4.479 | 4.8 | 0.72", "apart | 4.778 | – | 0.74"]}, "notes_on_the_results": {"doubts": ["From either of two starts, a single point for PBEsol's value kept under half the moments of the state that it repeats, so it may be another magnetic state's."]}, "run_times": ["r²SCAN relaxation of the crystal, in VASP (4 atoms): 266 s on 16 vCPUs (AMD EPYC).", "a search of cuts and their faces on the learned potential PET-MAD (16 atoms): 116 s on 16 vCPUs (AMD EPYC).", "r²SCAN relaxation of a slab, in VASP (16 atoms): 957 s on 16 vCPUs (AMD EPYC).", "r²SCAN relaxation of a slab, from a shake, in VASP (16 atoms): 682 s on 16 vCPUs (AMD EPYC).", "a search of faces in a wider cell on the learned potential PET-MAD (64 atoms): 796 s on 16 vCPUs (AMD EPYC).", "r²SCAN relaxation of a slab, in VASP, 4 runs (64 to 65 atoms): 1,325 to 4,382 s each on 32 vCPUs (AMD EPYC).", "r²SCAN relaxation of a slab, from a shake, in VASP, 2 runs (64 to 65 atoms): 5,684 to 7,500 s each on 32 vCPUs (AMD EPYC).", "a search of a guest's sites on the learned potential PET-MAD (64 atoms): 420 s on 16 vCPUs (AMD EPYC).", "r²SCAN single point of the closed cell, in VASP, 6 runs (64 to 65 atoms): 371 to 7,075 s each on 32 vCPUs (AMD EPYC, Intel Xeon).", "r²SCAN single point of a slab, in VASP, 7 runs (64 to 65 atoms): 1,349 to 9,272 s each on 32 vCPUs (AMD EPYC, Intel Xeon).", "r²SCAN single point of a partly opened cut, in VASP, 18 runs (64 to 65 atoms): 931 to 16,247 s each on 32 vCPUs (AMD EPYC, Intel Xeon).", "PBEsol relaxation of the crystal, in VASP (4 atoms): 34 s on 16 vCPUs (AMD EPYC).", "PBEsol single point of the closed cell, in VASP, 3 runs (64 to 65 atoms): 658 to 1,318 s each on 32 vCPUs (AMD EPYC).", "PBEsol single point of a slab, in VASP, 6 runs (64 to 65 atoms): 1,044 to 2,826 s each on 32 vCPUs (AMD EPYC, Intel Xeon).", "PBEsol single point of a partly opened cut, in VASP, 3 runs (64 to 65 atoms): 614 to 2,150 s each on 32 vCPUs (AMD EPYC).", "r²SCAN+rVV10 single point of the closed cell, in VASP, 2 runs (64 to 65 atoms): 1,183 to 7,732 s each on 32 vCPUs (AMD EPYC).", "r²SCAN+rVV10 single point of a slab, in VASP, 4 runs (64 to 65 atoms): 1,398 to 5,717 s each on 32 vCPUs (AMD EPYC).", "r²SCAN+rVV10 single point of a partly opened cut, in VASP, 2 runs (64 to 65 atoms): 1,674 to 7,260 s each on 32 vCPUs (AMD EPYC, Intel Xeon).", "HSE06 single point of the closed cell, in VASP, 2 runs (64 to 65 atoms): 3,722 to 9,598 s each on 32 vCPUs (AMD EPYC).", "HSE06 single point of a slab, in VASP, 2 runs (64 to 65 atoms): 10,898 to 11,970 s each on 32 vCPUs (AMD EPYC).", "a search of a guest's sites under the faces on the learned potential PET-MAD (64 atoms): 39 s on 16 vCPUs (Intel Xeon).", "a search of a guest's sites in the crystal on the learned potential PET-MAD (64 atoms): 115 s on 16 vCPUs (Intel Xeon).", "r²SCAN relaxation of the crystal with its guest, in VASP, 7 runs (65 atoms): 4,034 to 8,395 s each on 32 vCPUs (AMD EPYC).", "r²SCAN trial of moments, in VASP, 2 runs (65 atoms): 2,063 to 2,840 s each on 32 vCPUs (AMD EPYC).", "r²SCAN relaxation of the crystal with its guest, from a shake, in VASP (65 atoms): 7,360 s on 32 vCPUs (AMD EPYC)."]}